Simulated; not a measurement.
{"title": "Ordered monolayers of R–COOH (R = ethyl) on bare monoclinic ZrO₂(-111)", "method": "Plane-wave PAW DFT in VASP 6.6.1, at 0 K with no vibrations. rev-vdW-DF2 relaxed the structures, and r²SCAN+rVV10, optB88-vdW and BEEF-vdW are single points on those. The three vdW-DFs use VASP's recommended PAW datasets at 500 eV, and r²SCAN+rVV10 harder ones at 600 eV. The single points have real-space projectors, a dipole correction and on a metal a finer mesh of k-points than the relaxations. Smearing is Gaussian, of 0.15 eV on a metal and otherwise 0.03, and energies are extrapolated to none. At each density, rigid molecules with extended chains were packed from random starts, the learned potential PET-MAD-S with D3 relaxed and varied the best of those, and DFT relaxed the lowest few. The free molecule is the lowest of up to four conformers, with its chain extended. A second search on the potential began from the lowest arrangements of the heads and their protons that it had found with ethyl tails.", "known_errors": "This kind of calculation missed our marks against measured monolayers, each of which was compared at its measured density, or else at the one with the lowest energy per molecule. For 33 layers the change of work function was off by 0.5 to 0.6 eV (69 to 87%, by the functional), mostly too negative, which is about as poor as guessing one value. Only 8 of those were measured from a clean face, and there rev-vdW-DF2 was off by 0.4 eV (56%). The tilts of 22 were off by 23° (109%), mostly too large. The thicknesses of 13 were off by 18%, and the densities of 18 by 19%, both mostly too small. The energies are unchecked. A second, harder search of 55 random layers found a packing over 0.1 eV lower for 3 of them, by up to 0.3 eV (16%). It moved their changes of work function, which depend strongly on the packing, by about 0.14 eV (12%) on average, and by up to 1.6 eV. Finer k-points moved 16 layers' energies by at most 0.02 eV (0.3% on average). The layer is a perfect crystal with at most three molecules in its cell, on a flat face. So small a cell can space the heads unevenly, which overstates a layer's crowding. A real layer has disordered chains, domains and pinholes, and may rebuild the face, as thiolates do on Cu, Ag and Au by binding adatoms. The search started from the stated form of the head, with acidic protons free to move, so another form may be lower. No barrier to forming the layer, or to its falling apart, was calculated. The energies leave out the entropy that a gas loses on binding, and any solvent, so they don't by themselves say which density forms. ", "face": {"name": "bare monoclinic ZrO₂(-111)", "made": "The slab was cut from the bulk crystal, with 3 trilayers, of which the lowest is held. Its back is bare and relaxed. It keeps the lattice constants of r²SCAN+rVV10, and was relaxed again in each layer's own cell."}, "molecule": {"formula": "C₃H₆O₂", "smiles": "OC(=O)CC", "R": "ethyl"}, "equation": "R–COOH → RCOO* + H*", "notation": "* marks what is on the face, and a negative energy is downhill from the clean face and the gas. The H* is on one of the face's anions. A tilt is from the face's normal, and the thickness runs from the clean face's highest atom to each molecule's highest, both other than H, and is averaged over the cell's molecules. The change of work function is that of the vacuum level over the face, against that under the slab. It leaves out band bending.", "layers": [{"molecules_per_nm²": 4.51, "area_per_molecule_Å²": 22.2, "molecules_in_the_cell": 2, "k_points": "3×3", "energy_of_the_equation_per_molecule_eV": {"rev-vdW-DF2": -1.97, "r²SCAN+rVV10": -2.2, "optB88-vdW": -2.15, "BEEF-vdW": -1.56}, "energy_per_area_in_rev-vdW-DF2_eV_per_nm²": -8.9, "change_of_work_function_eV": {"rev-vdW-DF2": -0.91, "r²SCAN+rVV10": -0.87, "optB88-vdW": -0.9, "BEEF-vdW": -0.79}, "thickness_Å": 3.6, "each_molecule's_bonds_to_the_face_Å": ["O–Zr 2.16", "O–Zr 2.16, O–Zr 2.27"], "packings_relaxed_with_the_potential": 431, "DFT's_other_packings_above_it_eV_per_molecule": [0.1, 0.24]}, {"molecules_per_nm²": 2.25, "area_per_molecule_Å²": 44.3, "molecules_in_the_cell": 1, "k_points": "3×3", "energy_of_the_equation_per_molecule_eV": {"rev-vdW-DF2": -2.44, "r²SCAN+rVV10": -2.71, "optB88-vdW": -2.59, "BEEF-vdW": -2.05}, "energy_per_area_in_rev-vdW-DF2_eV_per_nm²": -5.5, "change_of_work_function_eV": {"rev-vdW-DF2": -1.47, "r²SCAN+rVV10": -1.48, "optB88-vdW": -1.47, "BEEF-vdW": -1.38}, "thickness_Å": 3.3, "each_molecule's_bonds_to_the_face_Å": ["O–Zr 2.22, O–Zr 2.24"], "packings_relaxed_with_the_potential": 166, "DFT's_other_packings_above_it_eV_per_molecule": [0.0, 0.03]}], "between_the_densities": {"molecules_per_nm²_with_the_lowest_energy_per_molecule": {"rev-vdW-DF2": 2.25, "r²SCAN+rVV10": 2.25, "optB88-vdW": 2.25, "BEEF-vdW": 2.25}, "one_density_is_within_0.05_eV_of_the_lowest_in_every_method": true, "energy_of_each_added_molecule_eV": {"from 2.25 to 4.51 per nm²": {"rev-vdW-DF2": -1.5, "r²SCAN+rVV10": -1.7, "optB88-vdW": -1.7, "BEEF-vdW": -1.1}}, "note": "An added molecule's energy is a small difference between two layers, which magnifies their errors several times."}, "structure_of_one_layer": {"molecules_per_nm²": 4.51, "cell_Å": [[6.32, 3.705, 0.0], [-5.65, 3.705, 0.0], [0.0, 0.0, 30.0]], "atoms_Å": ["O -3.97 3.23 1.00 held", "O 5.03 4.15 1.45 held", "O -1.21 4.24 1.54 held", "Zr -2.44 2.35 1.90 held", "O 2.58 4.36 1.93 held", "Zr 3.83 2.60 2.15 held", "Zr 0.66 3.83 2.43 held", "O 1.80 2.03 2.14 held", "Zr 0.59 0.35 2.43 held", "O 0.23 5.85 2.95 held", "O -0.56 2.26 3.15 held", "O -3.38 3.10 3.50 held", "O 3.76 2.95 4.14", "O 1.04 3.90 4.53", "O 0.26 0.32 4.75", "Zr -0.11 5.78 5.07", "O -1.40 4.17 5.26", "Zr -0.27 2.30 5.33", "Zr -3.36 3.56 5.51", "O -2.23 1.73 5.57", "Zr 2.81 3.86 5.78", "O 1.81 1.87 6.12", "O 1.65 5.69 6.30", "O 4.54 2.95 6.65", "O -0.28 2.70 7.40", "O -3.02 3.54 7.74", "O 2.51 3.82 7.91", "Zr 1.48 1.77 8.26", "O 0.20 0.18 8.43", "Zr 1.96 5.77 8.51", "Zr 4.53 3.25 8.69", "O 0.03 5.16 8.65", "Zr -1.25 3.63 9.00", "O -2.33 1.59 9.45", "O -2.38 5.45 9.31", "O 0.52 2.68 9.86", "O -1.72 3.56 11.11", "C -1.03 3.81 12.19", "O 0.19 3.56 12.30", "C -1.82 4.40 13.34", "C -2.83 5.46 12.89", "H -1.11 4.80 14.08", "H -2.34 3.56 13.84", "H -3.41 5.85 13.74", "H -2.32 6.31 12.40", "H -3.53 5.05 12.16", "O 1.72 6.09 10.63", "C 0.75 6.59 11.33", "O -0.37 6.95 10.83", "C 0.98 6.68 12.81", "C 0.15 7.73 13.55", "H 2.06 6.84 12.96", "H 0.78 5.66 13.19", "H 0.35 7.68 14.63", "H 0.40 8.74 13.20", "H -0.93 7.57 13.40", "H -2.30 1.65 10.43", "H 0.61 2.91 10.84"]}, "run_times": ["rev-vdW-DF2 relaxation of a molecule in VASP, with the learned potential PET-MAD-S choosing the steps, 2 runs (11 atoms): 170 to 171 s each on 32 vCPUs (AMD EPYC, Intel Xeon).", "single points of a molecule in VASP, in rev-vdW-DF2, optB88-vdW, BEEF-vdW (11 atoms): 216 s on 32 vCPUs (AMD EPYC).", "single points of a molecule in VASP, in r²SCAN+rVV10 (11 atoms): 245 s on 32 vCPUs (AMD EPYC).", "search over packings with the learned potential PET-MAD-S and D3, 5 runs (58 atoms): 465 to 657 s each on 32 vCPUs (AMD EPYC, Intel Xeon).", "rev-vdW-DF2 relaxation in VASP, with the learned potential PET-MAD-S choosing the steps, 3 runs (58 atoms): 290 to 440 s each on 32 vCPUs (AMD EPYC, Intel Xeon).", "rev-vdW-DF2 relaxation in VASP, with the learned potential PET-MAD-S choosing the steps, 6 runs (36 to 47 atoms): 513 to 1,063 s each on 16 vCPUs (AMD EPYC).", "single points in VASP, in rev-vdW-DF2, optB88-vdW, BEEF-vdW (58 atoms): 319 s on 32 vCPUs (Intel Xeon).", "single points in VASP, in r²SCAN+rVV10, 3 runs (36 to 58 atoms): 433 to 995 s each on 32 vCPUs (AMD EPYC, Intel Xeon).", "single points in VASP, in rev-vdW-DF2, with spin (58 atoms): 369 s on 32 vCPUs (AMD EPYC).", "single points in VASP, in rev-vdW-DF2, optB88-vdW, BEEF-vdW, 2 runs (36 to 47 atoms): 562 to 608 s each on 16 vCPUs (AMD EPYC).", "search over packings with the learned potential PET-MAD-S and D3, 5 runs (47 atoms): 228 to 388 s each on 16 vCPUs (AMD EPYC).", "single points in VASP, in rev-vdW-DF2, with spin (47 atoms): 626 s on 16 vCPUs (AMD EPYC)."]}